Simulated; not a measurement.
{"formula": "ScWC2", "space_group": "P6_3/mmc", "property": "plasma frequency and Fermi velocity", "method": {"name": "r²SCAN", "program": "The DFT code and BoltzTraP2 26.3.1", "known_error": "In our tests on 28 metals, its plasma frequencies missed the measured ones by 13% in the median and were mostly too high, most of all in the magnets Fe and FeSn, at 1.7 and 2.6 times the measured."}, "notes": ["BoltzTraP2 interpolated the bands from 192 irreducible k-points. The sums over the Fermi surface are at 300 K, without spin–orbit coupling. The plasma frequency is Drude's, unscreened. All electrons are taken to have one mean free path λ, which isn't calculated. Correlations that make electrons heavier are left out."], "caution": "The crystal's structure or ground state is in some doubt; see the notes after the results.", "values": {"plasma_frequency_eV": 4.22, "rms_fermi_velocity_1e5_m_per_s": 3.17, "resistivity_times_mean_free_path_1e-16_ohm_m2": 9.66, "lowest_plasma_frequency_eV": 3.24, "highest_plasma_frequency_eV": 4.63, "resistivity_times_mean_free_path_along_best_axis_1e-16_ohm_m2": 7.66, "resistivity_times_mean_free_path_along_worst_axis_1e-16_ohm_m2": 20.2}, "structure": {"cell": {"a": 3.106, "c": 10.598}, "sites": [["Sc", "2a", 0, 0, 0], ["W", "2c", "1/3", "2/3", 0.25], ["C", "4f", "1/3", "2/3", 0.6335]], "relaxed_in": "r²SCAN", "starting_structure": "a guess, made by putting other elements into another crystal's structure, and relaxing or resizing it with learned potentials"}, "ground_state": {"method": "r²SCAN", "program": "dft", "energy_above_hull_meV_per_atom": 19, "magnetic_order": "none"}, "notes_on_the_results": {"notes": ["The plasma frequency is 4.63 eV in the ab plane and 3.24 along c, with a root mean square of 4.22. On their own k-mesh, these sums have 0.75 states per eV and atom at the Fermi level.", "The resistivity times λ is 7.66 × 10⁻¹⁶ Ω m² in the ab plane and 20.2 along c, with a harmonic mean of 9.66.", "The remaining notes are on the crystal's structure and ground state.", "The crystal lies 19 meV per atom above another structure of this formula, one from our own calculations in space group R-3m."]}, "run_times": {"this_property": ["r²SCAN single point with band energies, 2 runs (8 atoms, 676 k-points): 16 s (bands at 81 k-points) and 17 s (bands at 192 k-points) on 4 vCPUs (Intel Xeon).", "r²SCAN single point with band energies (8 atoms, 676 k-points, bands at 320 k-points): 9 s on 16 vCPUs (AMD EPYC).", "BoltzTraP2, band interpolation and Boltzmann transport, 2 runs (8 atoms, 3 bands): 5 s (81 irreducible k-points) and 5 s (192 irreducible k-points) on 4 vCPUs (AMD EPYC).", "Together these used 5.3 vCPU-minutes."]}}